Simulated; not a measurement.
{"formula": "Fr2UTe4", "space_group": "I4/mmm", "property": "Bader charges", "method": {"name": "r²SCAN+rVV10, with Bader's analysis of the density", "program": "our DFT code", "known_error": "In our tests on over 100 crystals, our DFT code's and VASP's mean charges of an element differed by 0.01 e in the median, and by about 0.3 e at most, in perchlorates, where our DFT code's match a calculation with all the electrons."}, "notes": ["Sites are numbered by element in the order of the structure's list, and are given only where an element's atoms differ by 0.05 e or more.", "A Bader charge is not an oxidation state: in a salt it's usually smaller, and in an alloy it also counts how the atoms share the space.", "Our own script averages the atoms' charges, and gives any maximum of the density on a bond between two like atoms of a non-metal or metalloid to those atoms.", "Electrons between the atoms, as in an electride, count as an atom's unless the density has a maximum there.", "The values leave out spin–orbit coupling.", "The remaining notes are on the crystal's structure and ground state.", "Nearly all the compounds of Fr from which the hull is built are copies of like elements' compounds, so a missing competing phase is likelier than usual.", "A partly filled 5f shell has several states in r²SCAN, and a calculation can end in one that is up to 0.1 eV per atom above the lowest, with another gap and another ranking of the magnetic orders. In our tests, r²SCAN's volumes for metals with moments on uranium ran from 4% too small to 7% too large.", "DFT can miss strong correlation in the 5f bands of uranium, so the real states at the Fermi level may be quite different.", "r²SCAN+rVV10 can give a metal moments that are too large, or that the real one lacks, and can choose the wrong order."], "caution": "The crystal's structure or ground state is in some doubt; see the notes after the results.", "values": {"mean_charges_e": {"Fr": 0.79, "U": 1.7, "Te": -0.82}, "charges_of_unlike_sites_e": {"Te1": -0.79, "Te2": -0.85}, "mean_basin_volumes_Å3": {"Fr": 46.8, "U": 21.0, "Te": 51.3}}, "structure": {"cell": {"a": 5.879, "c": 19.243}, "sites": [["Fr", "4e", 0, 0, 0.3533], ["U", "2a", 0, 0, 0], ["Te", "4c", 0, 0.5, 0], ["Te", "4e", 0, 0, 0.1497]], "relaxed_in": "r²SCAN+rVV10", "starting_structure": "a guess, made by putting other elements into another crystal's structure, with its cell estimated from like compounds, by learned potentials and a fit to DFT's volumes"}, "ground_state": {"method": "r²SCAN+rVV10", "program": "our DFT code", "energy_above_hull_meV_per_atom": 102, "magnetic_order": "ferrimagnetic", "kind_of_order_is_decided_in_this_method": false}, "notes_on_the_results": {"notes": ["The basins leave out 4% of the cell, where the density is under 0.001 electrons per bohr³.", "The remaining notes are on the crystal's structure and ground state.", "The ground state's moments on uranium are the spins alone, without the orbital moments that spin–orbit coupling brings. The real moments on uranium, and their order, may be quite different, and in many such metals they vanish.", "The magnetic order is undecided, since the lowest states are too close to rank with confidence.", "The ground state's bands, in r²SCAN+rVV10, touch or overlap only slightly, and that functional can close a real gap.", "Spin–orbit coupling takes the ground state's density of states at the Fermi level from 0.18 to 0.10 per eV per atom."]}, "run_times": {"this_property": ["Our DFT code, r²SCAN+rVV10 single point with Bader charges (7 atoms, 576 k-points, spin-polarised): 63 s on 16 vCPUs (Intel Xeon)."]}}